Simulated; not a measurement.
{"material": "P6₃/mmc WS₂(0001) on P-3m1 La₂O₂S(0001)", "family": "junctions of semiconductors and insulators", "design": {"substrate": "La2O2S", "film": "WS2", "fit": 1}, "method": "One abrupt interface between two stoichiometric slabs in vacuum, at 0 K, with the film strained to the substrate. Indices are on the axes of each space group's standard setting. Each crystal was relaxed beforehand in r²SCAN+rVV10 in VASP. The learned potential PET-MAD ranked its faces and endings, and with D3 chose the arrangement, and but for magnetic metals and some other magnets set the film's thinning and inner displacements and each slab's far face, which DFT holds as they are. r²SCAN+rVV10 in our DFT code (PAW, 480 eV, dipole correction) relaxed up to 6 Å on each side of the interface, and the same atoms of each slab alone, for up to three pairs of endings. The values are those of the pair with the highest work of separation less the cost of its two cuts, which is the potential's less what the bare slabs gain in DFT. Band edges are those of the unstrained bulk crystals in HSE06, plus any spin–orbit shift from r²SCAN in VASP, lined up by the atoms' potentials in each slab's middle, and followed to the interface along any field there.", "check_against_measurements": {"summary": "The valence offsets were compared with published measurements on 103 pairs, whatever face was measured, and the conduction offsets on 40, many of them derived from measured gaps. They were 0.91 and 0.93 eV off (root mean square). Half of the valence offsets were within 0.38 eV, but 19 missed by over 1 eV, and the worst by 3.9 eV. Sorted afterwards, those with a face that is said to be made neutral by a partly filled plane, or with a warning of a field, did no better than predicting no change, and those with a gap of over 6 eV were about 1.2 eV off. The work and the dipole are unchecked. About a fifth of the library was added after this comparison: most of its magnets, ordered alloys and semimetals, every crystal of over 24 atoms, and those with Pr, Nd or a noble gas.", "properties": {"valence offset": {"bar": "missed, with a mean error in a change of 0.92 eV, against a bar of 0.35 and 1.76 for predicting no change", "least_change_taken_as_resolved": "0.95 eV"}, "conduction offset": {"bar": "missed, with a mean error in a change of 0.70 eV, against a bar of 0.35 and 1.42 for predicting no change", "least_change_taken_as_resolved": "0.95 eV"}}}, "warnings": ["Nothing tests how far the two crystals would react in time, or whether this interface could be grown. Other faces, endings or oxygen contents can give very different values."], "substrate": {"formula": "La2O2S", "space_group": "P-3m1", "lattice_lengths_A": [4.042, 4.042, 6.931], "face": "(0001)", "cells_in_the_ending": 1, "outer_planes_before_relaxing": "O, La at 0.6 Å, S at 2.6 Å", "on_the_relaxed_bare_face": "each element's outermost atom lies at a depth of 0.0 Å for O, 0.6 Å for La and 2.5 Å for S", "hse06_gap_eV": 4.08, "r2scan_rvv10_gap_without_spin_orbit_coupling_eV": 3.34, "spin_orbit_coupling_included": true, "bare_ionisation_energy_eV": 5.58, "bare_electron_affinity_eV": 1.49}, "film": {"formula": "WS2", "space_group": "P6_3/mmc", "lattice_lengths_A": [3.167, 3.167, 12.419], "face": "(0001)", "cells_in_the_ending": 1, "outer_planes_before_relaxing": "S, W at 1.6 Å", "on_the_relaxed_bare_face": "each element's outermost atom lies at a depth of 0.0 Å for S and 1.6 Å for W", "note": "The lattice lengths are the unstrained crystal's, and the bare levels the strained film's.", "hse06_gap_eV": 1.5, "r2scan_rvv10_gap_without_spin_orbit_coupling_eV": 1.11, "spin_orbit_coupling_included": true, "bare_ionisation_energy_eV": 5.25, "bare_electron_affinity_eV": 3.75}, "fit": "7 cells of WS₂(0001) on 4 of La₂O₂S(0001), with [41-50] along [11-20], in 56.6 Å² and 144 atoms; the film is strained by −3.5% and −3.5% in the plane and +2.4% along its normal", "values": {"valence_offset_eV": 0.52, "conduction_offset_eV": -2.06, "work_of_separation_J_per_m2": 0.38, "shortest_distance_across_A": 3.01, "interface_dipole_eV": 0.2, "alignment": "straddling (type I), with the lower conduction edge in WS₂ and the higher valence edge in WS₂"}, "standard_errors": {}, "definitions": {"valence_offset_eV": "The film's valence edge less the substrate's.", "conduction_offset_eV": "The film's conduction edge less the substrate's.", "work_of_separation_J_per_m2": "The energy to part the interface into two relaxed slabs, with the film still strained.", "shortest_distance_across_A": "The shortest distance between an atom of the substrate and one of the film.", "interface_dipole_eV": "How far joining raises the film's levels against the substrate's, from where a common vacuum level puts them."}, "search": ["the learned potential PET-MAD, with D3's dispersion, relaxed 32 placings, and has a work of separation of 0.60 J/m² for this one", "La₂O₂S ends, before relaxing and in one cell of its face, in O, La at 0.6 Å, S at 2.6 Å", "WS₂ ends, before relaxing and in one cell of its face, in S, W at 1.6 Å"], "other_endings": [], "bonding": "shortest distance across 3.01 Å (S–O, the film's atom first); contacts within 1.17 times their covalent radii and 0.7 Å of both atoms' shortest: S–La 5.3 per nm² at 3.52–3.56 Å", "structure": {"cell_A": [[8.085, 0.0, 0.0], [-4.042, 7.002, 0.0], [0.0, 0.0, 57.6]], "symbols": "O La S La O O La S La O O La S La O O La S La O O La S La O O La S La O O La S La O O La S La O O La S La O O La S La O O La S La O O La S La O S W S S W S S W S S W S S W S S W S S W S S W S S W S S W S S W S S W S S W S S W S S W S S W S S W S S W S S W S S W S S W S S W S S W S S W S S W S S W S S W S S W S", "substrate_atoms": 60, "positions_from_the_learned_potential_A": [[-0.01, 2.33, 6.92], [2.02, 1.16, 7.48], [8.08, 0.0, 9.45], [-0.01, 2.33, 11.41], [2.02, 1.17, 12.04], [-0.0, 2.33, 13.82], [2.02, 1.17, 14.46], [0.0, 0.0, 16.4], [-0.0, 2.33, 18.34], [2.02, 1.17, 18.97], [-0.0, 2.33, 20.75], [2.02, 1.17, 21.41], [8.08, 0.0, 23.31], [0.0, 2.34, 25.33], [2.02, 1.16, 25.8], [-2.03, 5.83, 6.92], [-0.01, 4.66, 7.48], [6.06, 3.5, 9.45], [-2.03, 5.83, 11.41], [-0.0, 4.67, 12.04], [-2.02, 5.83, 13.82], [-0.0, 4.67, 14.46], [6.06, 3.5, 16.4], [-2.02, 5.83, 18.34], [-0.0, 4.67, 18.97], [-2.02, 5.83, 20.75], [-0.0, 4.67, 21.41], [6.06, 3.5, 23.3], [-2.03, 5.84, 25.32], [-0.03, 4.69, 25.77], [4.04, 2.33, 6.92], [6.06, 1.16, 7.48], [4.04, 0.0, 9.45], [4.04, 2.33, 11.41], [6.06, 1.17, 12.04], [4.04, 2.33, 13.82], [6.06, 1.17, 14.46], [4.04, -0.0, 16.4], [4.04, 2.33, 18.34], [6.06, 1.17, 18.97], [4.04, 2.33, 20.75], [6.06, 1.17, 21.41], [-0.0, 7.0, 23.31], [4.04, 2.33, 25.32], [6.09, 1.17, 25.77], [2.02, 5.83, 6.92], [4.04, 4.66, 7.48], [2.02, 3.5, 9.45], [2.01, 5.83, 11.41], [4.04, 4.67, 12.04], [2.02, 5.83, 13.82], [4.04, 4.67, 14.46], [2.02, 3.5, 16.4], [2.02, 5.83, 18.34], [4.04, 4.67, 18.97], [2.02, 5.83, 20.75], [4.04, 4.67, 21.41], [2.02, 3.5, 23.32], [2.02, 5.84, 25.36], [4.04, 4.63, 25.76], [-3.16, 6.68, 50.68], [-1.43, 6.35, 49.08], [-3.16, 6.68, 47.48], [-1.43, 6.36, 44.41], [-3.17, 6.69, 42.81], [-1.44, 6.36, 41.21], [-3.16, 6.7, 38.05], [-1.42, 6.36, 36.45], [-3.16, 6.7, 34.85], [-1.43, 6.37, 31.78], [-3.17, 6.71, 30.18], [-1.44, 6.37, 28.57], [2.04, 5.68, 50.68], [3.77, 5.35, 49.08], [2.04, 5.68, 47.48], [3.76, 5.36, 44.41], [2.03, 5.69, 42.81], [3.76, 5.36, 41.21], [2.04, 5.7, 38.05], [3.77, 5.36, 36.45], [2.04, 5.7, 34.85], [3.77, 5.37, 31.79], [2.03, 5.71, 30.21], [3.76, 5.39, 28.6], [4.35, 3.68, 50.68], [6.08, 3.35, 49.08], [4.35, 3.68, 47.48], [6.07, 3.36, 44.41], [4.34, 3.69, 42.81], [6.07, 3.36, 41.21], [4.35, 3.69, 38.05], [6.08, 3.36, 36.45], [4.35, 3.69, 34.85], [6.08, 3.37, 31.78], [4.35, 3.71, 30.18], [6.08, 3.37, 28.56], [-0.85, 4.68, 50.68], [0.88, 4.35, 49.08], [-0.85, 4.68, 47.48], [0.88, 4.36, 44.41], [-0.86, 4.69, 42.81], [0.87, 4.36, 41.21], [-0.85, 4.7, 38.05], [0.89, 4.36, 36.45], [-0.85, 4.69, 34.85], [0.87, 4.36, 31.79], [-0.85, 4.7, 30.18], [0.9, 4.37, 28.59], [1.46, 2.68, 50.68], [3.19, 2.35, 49.08], [1.46, 2.68, 47.48], [3.19, 2.36, 44.41], [1.45, 2.69, 42.81], [3.18, 2.36, 41.21], [1.46, 2.69, 38.05], [3.2, 2.36, 36.45], [1.46, 2.69, 34.85], [3.2, 2.37, 31.78], [1.46, 2.71, 30.18], [3.2, 2.38, 28.58], [3.77, 0.68, 50.68], [5.5, 0.35, 49.08], [3.77, 0.68, 47.48], [5.5, 0.36, 44.41], [3.76, 0.69, 42.81], [5.49, 0.35, 41.21], [3.77, 0.69, 38.05], [5.51, 0.36, 36.45], [3.77, 0.69, 34.85], [5.49, 0.38, 31.79], [3.76, 0.7, 30.18], [5.49, 0.35, 28.59], [6.66, 1.68, 50.68], [0.3, 1.35, 49.08], [6.66, 1.68, 47.48], [0.3, 1.36, 44.41], [6.65, 1.69, 42.81], [0.3, 1.36, 41.21], [6.66, 1.69, 38.05], [0.31, 1.36, 36.45], [6.66, 1.69, 34.85], [0.3, 1.38, 31.78], [6.65, 1.71, 30.18], [0.3, 1.38, 28.58]], "relaxed_positions_A": [[-0.01, 2.33, 6.92], [2.02, 1.16, 7.48], [8.08, 0.0, 9.45], [-0.01, 2.33, 11.41], [2.02, 1.17, 12.04], [0.0, 2.33, 13.82], [2.02, 1.17, 14.46], [0.0, 0.0, 16.4], [0.0, 2.33, 18.34], [2.02, 1.17, 18.97], [0.0, 2.33, 20.75], [2.02, 1.17, 21.38], [8.08, 0.0, 23.33], [-0.0, 2.33, 25.27], [2.02, 1.17, 25.83], [-2.03, 5.83, 6.92], [-0.01, 4.66, 7.48], [6.06, 3.5, 9.45], [-2.03, 5.83, 11.41], [0.0, 4.67, 12.04], [-2.02, 5.83, 13.82], [0.0, 4.67, 14.46], [6.06, 3.5, 16.4], [-2.02, 5.83, 18.34], [0.0, 4.67, 18.97], [-2.02, 5.83, 20.75], [-0.0, 4.67, 21.39], [6.06, 3.5, 23.32], [-2.02, 5.84, 25.26], [-0.01, 4.68, 25.8], [4.04, 2.33, 6.92], [6.06, 1.16, 7.48], [4.04, 0.0, 9.45], [4.04, 2.33, 11.41], [6.06, 1.17, 12.04], [4.04, 2.33, 13.82], [6.06, 1.17, 14.46], [4.04, 0.0, 16.4], [4.04, 2.33, 18.34], [6.06, 1.17, 18.97], [4.04, 2.33, 20.75], [6.06, 1.17, 21.38], [0.0, 7.0, 23.33], [4.04, 2.34, 25.26], [6.08, 1.17, 25.81], [2.02, 5.83, 6.92], [4.04, 4.66, 7.48], [2.02, 3.5, 9.45], [2.01, 5.83, 11.41], [4.04, 4.67, 12.04], [2.02, 5.83, 13.82], [4.04, 4.67, 14.46], [2.02, 3.5, 16.4], [2.02, 5.83, 18.34], [4.04, 4.67, 18.97], [2.02, 5.83, 20.75], [4.04, 4.67, 21.39], [2.02, 3.5, 23.33], [2.02, 5.84, 25.25], [4.04, 4.65, 25.8], [-3.17, 6.69, 50.88], [-1.44, 6.36, 49.28], [-3.17, 6.69, 47.68], [-1.44, 6.37, 44.61], [-3.18, 6.7, 43.01], [-1.44, 6.37, 41.41], [-3.16, 6.71, 38.24], [-1.43, 6.37, 36.64], [-3.16, 6.71, 35.04], [-1.43, 6.38, 31.9], [-3.17, 6.72, 30.3], [-1.44, 6.37, 28.69], [2.03, 5.69, 50.88], [3.76, 5.36, 49.28], [2.03, 5.69, 47.68], [3.75, 5.37, 44.61], [2.02, 5.7, 43.01], [3.75, 5.37, 41.41], [2.03, 5.71, 38.24], [3.77, 5.37, 36.64], [2.03, 5.7, 35.04], [3.77, 5.38, 31.91], [2.03, 5.71, 30.32], [3.75, 5.39, 28.71], [4.34, 3.69, 50.88], [6.07, 3.36, 49.28], [4.34, 3.69, 47.68], [6.06, 3.37, 44.61], [4.33, 3.7, 43.01], [6.06, 3.37, 41.41], [4.34, 3.7, 38.24], [6.08, 3.37, 36.64], [4.34, 3.7, 35.04], [6.08, 3.38, 31.9], [4.34, 3.72, 30.3], [6.07, 3.38, 28.68], [-0.86, 4.69, 50.88], [0.87, 4.36, 49.28], [-0.86, 4.69, 47.68], [0.87, 4.37, 44.61], [-0.87, 4.7, 43.01], [0.87, 4.37, 41.41], [-0.85, 4.71, 38.24], [0.88, 4.37, 36.64], [-0.85, 4.7, 35.04], [0.87, 4.37, 31.91], [-0.85, 4.71, 30.3], [0.89, 4.38, 28.71], [1.45, 2.69, 50.88], [3.18, 2.36, 49.28], [1.45, 2.69, 47.68], [3.18, 2.37, 44.61], [1.44, 2.7, 43.01], [3.18, 2.37, 41.41], [1.46, 2.7, 38.24], [3.19, 2.37, 36.64], [1.46, 2.7, 35.04], [3.19, 2.38, 31.9], [1.46, 2.71, 30.3], [3.19, 2.38, 28.69], [3.76, 0.69, 50.88], [5.49, 0.36, 49.28], [3.76, 0.69, 47.68], [5.49, 0.37, 44.61], [3.75, 0.7, 43.01], [5.49, 0.36, 41.41], [3.77, 0.7, 38.24], [5.5, 0.37, 36.64], [3.77, 0.7, 35.04], [5.49, 0.38, 31.91], [3.77, 0.71, 30.3], [5.5, 0.36, 28.7], [6.65, 1.69, 50.88], [0.29, 1.36, 49.28], [6.65, 1.69, 47.68], [0.29, 1.37, 44.61], [6.64, 1.7, 43.01], [0.29, 1.36, 41.41], [6.65, 1.7, 38.24], [0.3, 1.37, 36.64], [6.65, 1.7, 35.04], [0.3, 1.38, 31.9], [6.65, 1.71, 30.3], [0.29, 1.38, 28.69]], "largest_force_eV_per_A": 0.06}, "run_times": ["structure search with the learned potential PET-MAD and D3 (144 atoms): 203 s on 16 vCPUs (AMD EPYC).", "r²SCAN+rVV10 potentials and edges of a bulk crystal in our DFT code, 2 runs (5 to 6 atoms): 5 to 7 s each on 16 vCPUs (AMD EPYC).", "HSE06 band edges of a bulk crystal in our DFT code, 2 runs (5 to 6 atoms): 8 to 10 s each on 16 vCPUs (AMD EPYC).", "r²SCAN+rVV10 relaxation of a slab in our DFT code, 3 runs (60 to 144 atoms): 39 to 488 s each on 16 vCPUs (AMD EPYC).", "r²SCAN+rVV10 single point of a slab in our DFT code, 3 runs (60 to 144 atoms): 83 to 366 s each on 16 vCPUs (AMD EPYC, Intel Xeon)."]}